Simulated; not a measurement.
{"reaction": "Ru(Me-amd)2(CO) + CH3CH2I → Ru(Me-amd)2(C2H5)I(CO)", "what": "Oxidative addition in the gas: the metal inserts into the C–I bond of CH3CH2I.", "abbreviations": {"Me-amd": "N,N'-dimethylacetamidinate, C4H9N2"}, "about": "One reaction of two uncharged molecules in the gas. The first is a precursor for atomic layer or chemical vapour deposition, a fragment of one or the product of its earlier exchanges, and the other a co-reactant, etchant, by-product or radical that it may meet. Such reactions run where doses overlap, and are only analogues of those on a surface. The reaction was listed by rule, so the same pair may react faster in another way, and its molecules may never have been made. Each is taken as a monomer, though some, such as BH3 and many of Al's, dimerise. Formulas show which atoms are joined, and no multiple bonds.", "method": {"program": "PySCF 2.15.1, in Gaussian basis sets with density fitting. Elements beyond Kr have scalar-relativistic core potentials, and lighter ones no relativity.", "search": "The learned potential OrbMol-v2 searched each molecule's shapes, conformers and spins. It sought the path from random guesses with the bonds half made, and by drawing the free molecules together, and followed each saddle down on both sides. Isomers of one complex are taken to interconvert freely.", "structures": "The lowest few forms of each molecule and the lowest path's saddles were relaxed in ωB97X-D3(BJ), in def2-TZVP with def2-SVP on C and H. So were that path's intermediates, and the reactants' complex and the deepest one where the potential binds them by over 34 kJ/mol, in one whole spin. That functional also gave the harmonic vibrations (by finite differences), the dipoles, the Mayer bond orders and the Hirshfeld charges, whose free atoms are spherical, spin-restricted Hartree–Fock ones.", "energies": "Single points on those structures in def2-TZVPD, with no counterpoise correction. ωB97M-V is the main method, and each molecule has the spin that is lowest in it. Open shells are unrestricted, and so is a singlet saddle, pair's complex or molecule with a partly filled d shell, where ωB97X-D3(BJ) finds that lower. Those states were tested for stability only in that functional, from which the others start. The d⁰ molecules of Cr, Ru and Os were tested too, unless a doubt says otherwise, but are taken as open shells only where all four functionals prefer that by 8 kJ/mol or more, since exact exchange favours it. Other singlet molecules are restricted and untested. r²SCAN has no exact exchange, and usually puts barriers too low. Spin–orbit coupling is left out, but for the levels of free O, OH and halogen atoms, which are from separate first-order PBE0 runs in our DFT code.", "thermal_terms": "Ideal gases at 1 bar, of rigid rotors with unscaled harmonic vibrations, each in one conformer. The entropy of modes under about 100 cm⁻¹ is damped by Grimme's formula. All the methods share these terms.", "rates": "Transition-state theory from the free reactants over each saddle, with Eckart's tunnelling. That is in series with their meeting, as hard spheres 5 Å across, and with the products' parting, by detailed balance with such a meeting (or for a single product, with its falling apart at kT/h). They're forward rates, in the limit of high pressure, with any complex in a steady state. An error of 10 kJ/mol changes one eightfold at 300 °C. The shared entropies' error can be tenfold too, and isn't in the spread."}, "known_errors": ["Against measurements on small molecules, ωB97M-V missed three of our five marks. Its reaction enthalpies are off by 7 kJ/mol on average (8%) in 27 cases with no transition metal, which passed, and by 20 (24%) in 14 with one, which missed. Its 16 rates of abstraction are off threefold on average, which passed. Its 12 other rates are off twentyfold, and their changes between like cases by 106%, which missed. The worst are its only two of transition metals: Ti(NMe2)4 with NH3 is ten million times too slow, for no known reason, and Fe(CO)4 with H2, which changes spin, 20,000 times too fast. Its 20 activation energies are off by 7 kJ/mol (42%), which missed. In that order CCSD(T), which lacks that Ti case, is off by 6%, 16%, elevenfold, eightfold and 21%. Four more cases have no calculated rate. Nearly all the rates are of silanes and germanes, and none is of Mo, W, Ru, Rh or Ir, nor of an exchange between centres, a silylation, an addition to an oxo or a transfer of O.", "In 47 random cases with a rate, most of them small, a separate search from other random starts gave one over ten times higher in 1 (2%), by 300,000 times, and over ten times lower in 2.", "DFT refines only the potential's lowest saddle for a stage, unless that fails. "], "molecules": {"Ru(Me-amd)2(CO)": {"spin": "singlet", "charges_e": ["Ru +0.47"], "dipole_D": 2.3, "symmetry_number": 2}, "CH3CH2I": {"spin": "singlet", "reacting_bonds": ["C–I 2.13 Å, order 1.03"], "charges_e": ["C -0.08"], "dipole_D": 1.91, "symmetry_number": 1}, "Ru(Me-amd)2(C2H5)I(CO)": {"spin": "singlet", "reacting_bonds": ["Ru–C 2.17 Å, order 0.95", "Ru–I 2.69 Å, order 0.98"], "charges_e": ["Ru +0.47"], "dipole_D": 5.63, "symmetry_number": 1}}, "the_parted_bond_in_the_product": "C–I 4.48 Å, order 0.00", "reaction_enthalpy_at_298_K_kJ_mol": {"ωB97M-V": -52.3, "PW6B95-D3(BJ)": -50.7, "PBE0-D3(BJ)": -49.8, "r²SCAN-D4": -68.2, "range": "18.4 kJ/mol, 33% of their mean size", "signs": "agree"}, "of_which_zero_point_kJ_mol": 11.6, "reaction_entropy_at_298_K_J_mol_K": -213.3, "ωB97M-V_reaction_free_energy_at_1_bar_kJ_mol": {"100 °C": 26.8, "200 °C": 47.0, "300 °C": 66.8, "400 °C": 86.2}, "paths": [{"whole_spin": "singlet", "tries": 232, "path": "The lowest found. A lower one may exist.", "stages": [{"saddle_between": "the reactants' complex and the product, by descents on the potential, whose saddle is like this one", "imaginary_mode_cm-1": "332i", "enthalpy_over_the_free_reactants_at_298_K_kJ_mol": {"ωB97M-V": 57.9, "PW6B95-D3(BJ)": 48.6, "PBE0-D3(BJ)": 51.8, "r²SCAN-D4": 34.7, "range": "23.2 kJ/mol, 48% of their mean size", "signs": "agree"}, "of_which_zero_point_kJ_mol": 5.0, "entropy_at_298_K_J_mol_K": -208.4, "parting": ["C–I 2.50 Å, order 0.57"], "forming": ["Ru–C 2.54 Å, order 0.40", "Ru–I 2.73 Å, order 0.69"], "charge_on_the_first_reactants_atoms_e": 0.02, "structure_Å": "Ru 0.00 0.00 0.00; C -0.99 1.34 2.72; H -0.61 1.57 3.74; H -1.22 2.28 2.22; H -1.93 0.77 2.83; N -0.03 0.61 1.95; C 1.01 -0.10 2.35; C 1.62 -0.08 3.73; H 0.99 0.46 4.45; H 2.61 0.41 3.69; H 1.77 -1.11 4.10; N 1.47 -0.82 1.34; C 2.80 -1.38 1.31; H 3.58 -0.61 1.12; H 2.87 -2.12 0.50; H 3.06 -1.90 2.25; C -2.26 2.08 -1.05; H -1.75 2.22 -2.01; H -2.02 2.95 -0.41; H -3.35 2.10 -1.25; N -1.83 0.86 -0.44; C -2.56 -0.07 0.14; C -4.04 0.00 0.41; H -4.22 0.15 1.49; H -4.52 -0.95 0.13; H -4.52 0.81 -0.14; N -1.78 -1.09 0.50; C -2.17 -2.07 1.48; H -3.20 -2.44 1.32; H -2.10 -1.70 2.52; H -1.50 -2.95 1.40; C 1.25 1.29 -0.47; O 2.00 2.12 -0.74; C -0.58 -3.27 -1.54; H -0.52 -3.42 -2.63; H -1.59 -2.94 -1.28; H -0.39 -4.23 -1.04; C 0.44 -2.28 -1.03; H 1.44 -2.38 -1.46; H 0.49 -2.28 0.06; I -0.04 -0.47 -2.69"}], "lowest_complexes_found": [{"what": "the reactants' complex", "enthalpy_over_the_free_reactants_at_298_K_kJ_mol": {"ωB97M-V": -71.7, "PW6B95-D3(BJ)": -66.8, "PBE0-D3(BJ)": -66.7, "r²SCAN-D4": -65.1, "range": "6.6 kJ/mol, 10% of their mean size", "signs": "agree"}, "entropy_at_298_K_J_mol_K": -186.7, "parting": ["C–I 2.13 Å, order 1.01"], "forming": ["Ru–C 3.69 Å, order 0.00", "Ru–I 2.65 Å, order 0.61"], "charge_on_the_first_reactants_atoms_e": -0.19}]}], "rates": {"°C": [100, 200, 300, 400], "log10_rate_constant_cm3_per_molecule_and_s": {"ωB97M-V": [-25.3, -23.4, -22.0, -21.1], "PW6B95-D3(BJ)": [-24.0, -22.3, -21.2, -20.3], "PBE0-D3(BJ)": [-24.5, -22.7, -21.5, -20.6], "r²SCAN-D4": [-22.1, -20.8, -19.9, -19.3], "range": [3.2, 2.6, 2.1, 1.8]}, "ωB97M-V_log10_chance_per_collision": [-15.7, -13.8, -12.5, -11.5], "ωB97M-V_limited_at_300_°C_by": "a saddle", "ωB97M-V_tunnelling_factor_at_the_highest_saddle": [1.1, 1.0, 1.0, 1.0]}, "doubts": ["A single product has to lose its energy in collisions, so at a reactor's low pressure the rate can be far lower, or the product may fall apart in another way.", "Only side-on paths were sought, and none by attack on the carbon's back or by radicals.", "Some of these results are doubtful; see the notes after them."], "notes_on_the_results": {"doubts": ["The product's values are for its lowest isomer, whose new ligands are 134° apart. The path may end in a higher isomer that has them side by side, and no way between the two was sought."]}, "run_times": ["search over shapes, conformers and spins, with the learned potential OrbMol-v2, 2 runs (33 to 41 atoms): 243 to 498 s each on 16 vCPUs (AMD EPYC).", "ωB97X-D3(BJ) relaxations and vibrations, and single points in four functionals, in PySCF (33 atoms): 13,255 s on 16 vCPUs (AMD EPYC).", "search over shapes, conformers and spins, with the learned potential OrbMol-v2 (8 atoms): 19 s on 4 vCPUs (AMD EPYC).", "ωB97X-D3(BJ) relaxations and vibrations, and single points in four functionals, in PySCF (8 atoms): 100 s on 4 vCPUs (AMD EPYC).", "ωB97X-D3(BJ) relaxations and vibrations, and single points in four functionals, in PySCF (41 atoms): 24,161 s on 32 vCPUs (AMD EPYC).", "search for a reaction's path, with the learned potential OrbMol-v2, 2 runs (41 atoms): 3,113 to 6,144 s each on 16 vCPUs (AMD EPYC).", "ωB97X-D3(BJ) saddle search and vibrations, and single points in four functionals, in PySCF (41 atoms): 16,703 s on 32 vCPUs (Intel Xeon).", "ωB97X-D3(BJ) relaxation of a complex, its vibrations, and single points in four functionals, in PySCF (41 atoms): 14,546 s on 32 vCPUs (AMD EPYC)."]}